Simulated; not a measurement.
{"series": "The size of Si on a site of Ga in crystals with a gap, at the charge +1", "what_changes": "the host", "about": "These values are gathered from the members' own records, and the series may have further members that aren't given here. A pair of members is compared in the methods that have both. The methods disagree on it if two put it in opposite orders, each by more than any stated margin, and it's otherwise too close to tell if one is within that margin. Signs are counted likewise. A percentage is null where the mean size is within the margin. Agreement between methods doesn't show that they're right.", "quantities": [{"quantity": "the relaxation volume with the Fermi level tied to the conduction band's edge, in Å³", "methods_and_checks": ["Plane-wave PAW DFT, from supercells' stresses, with each method on its own lattice. Against measurements, and as a share of their mean size, HSE06 missed the volumes of 12 dopants in Si, Ge, GaAs and diamond by 20% on average, the pressure shifts of 16 levels in Si, Ge, GaAs and InP by 19%, and the traceless dipoles of 6 defects in Si and diamond by 26%, with every clear sign right. Most of those levels' shifts are largely the band's own. No other host was checked, and so no oxide or nitride."], "members": [{"member": "In0.5Ga0.5As ordered in (001) planes", "HSE06": 14.0, "DD-r²SCAN": 13.9, "r²SCAN": 13.6}, {"member": "crystalline InGaZnO4 with Ga and Zn ordered", "HSE06": 3.0, "DD-r²SCAN": 2.7, "r²SCAN": 2.4}, {"member": "wurtzite GaN", "HSE06": 1.0, "DD-r²SCAN": 1.1, "r²SCAN": 0.9}, {"member": "zinc-blende GaAs", "HSE06": 16.2, "DD-r²SCAN": 16.2, "r²SCAN": 16.0}, {"member": "zinc-blende GaP", "HSE06": -6.4, "DD-r²SCAN": -5.7, "r²SCAN": -5.6}, {"member": "β-Ga2O3", "HSE06": 2.9, "DD-r²SCAN": 2.8, "r²SCAN": 2.6}], "agreement": {"margin": 0.7, "all methods": {"on_each_member's_sign": {"agree": 6, "disagree": 0}, "on_each_pair's_order": {"agree": 14, "disagree": 0, "too_close_to_tell": 1}}, "DD-r²SCAN against HSE06": {"on_each_member's_sign": {"agree": 6, "disagree": 0}, "on_each_pair's_order": {"agree": 14, "disagree": 0, "too_close_to_tell": 1}, "mean_difference": 0.05, "mean_absolute_difference_as_percent_of_the_mean_size": 3.0, "mean_absolute_difference_in_changes_between_members_as_percent_of_their_mean_size": 3.7}, "r²SCAN against HSE06": {"on_each_member's_sign": {"agree": 6, "disagree": 0}, "on_each_pair's_order": {"agree": 14, "disagree": 0, "too_close_to_tell": 1}, "mean_difference": -0.133, "mean_absolute_difference_as_percent_of_the_mean_size": 5.5, "mean_absolute_difference_in_changes_between_members_as_percent_of_their_mean_size": 5.3}}}]}